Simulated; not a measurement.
{"formula": "W3Ir2N", "space_group": "P4_132", "property": "plasma frequency and Fermi velocity", "method": {"name": "r²SCAN", "program": "The DFT code and BoltzTraP2 26.3.1", "known_error": "In our tests on 28 metals, its plasma frequencies missed the measured ones by 13% in the median and were mostly too high, most of all in the magnets Fe and FeSn, at 1.7 and 2.6 times the measured."}, "notes": ["BoltzTraP2 interpolated the bands from 440 irreducible k-points. The sums over the Fermi surface are at 300 K, without spin–orbit coupling. The plasma frequency is Drude's, unscreened. All electrons are taken to have one mean free path λ, which isn't calculated. Correlations that make electrons heavier are left out."], "values": {"plasma_frequency_eV": 2.62, "rms_fermi_velocity_1e5_m_per_s": 2.22, "resistivity_times_mean_free_path_1e-16_ohm_m2": 17.0}, "structure": {"cell": {"a": 6.829}, "sites": [["W", "12d", 0.125, 0.1994, 0.4494], ["Ir", "8c", 0.056, 0.056, 0.056], ["N", "4a", 0.375, 0.375, 0.375]], "relaxed_in": "r²SCAN", "starting_structure": "a guess, made by putting other elements into a known structure and scaling its cell"}, "ground_state": {"method": "r²SCAN", "program": "dft", "energy_above_hull_meV_per_atom": 119, "magnetic_order": "none"}, "notes_on_the_results": {"notes": ["On their own k-mesh, these sums have 0.71 states per eV and atom at the Fermi level."]}, "run_times": {"this_property": ["r²SCAN single point with band energies, 9 runs (24 atoms, 128 k-points): from 17 s (bands at 19 k-points) to 2.8 min (bands at 320 k-points) on 16 vCPUs (Intel Xeon), summing to 15 min.", "BoltzTraP2, band interpolation and Boltzmann transport, 5 runs (24 atoms, 12 bands): from 2 s (19 irreducible k-points) to 12 s (440 irreducible k-points) on 4 vCPUs (AMD EPYC), summing to 23 s.", "Together these used 4.1 vCPU-hours."]}}